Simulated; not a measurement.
{"series": "Thermal ALD on CoSi₂(110) with SiHCl3 and then H2", "what_changes": "the metal's precursor", "about": "These values are gathered from the members' own records, and the series may have further members that aren't given here. A pair of members is compared in the methods that have both. The methods disagree on it if two put it in opposite orders, each by more than any stated margin, and it's otherwise too close to tell if one is within that margin. Signs are counted likewise. A percentage is null where the mean size is within the margin. Agreement between methods doesn't show that they're right.", "quantities": [{"quantity": "the lowest temperature at which the precursor by itself goes on depositing its metal, or a carbide, nitride, oxide or phosphide of it, in K", "methods_and_checks": ["Our own mean-field simulations of thermal ALD on one face of the film, every 25 °C from 50 to 650 °C, with rate constants from plane-wave DFT: rev-vdW-DF2's structures and vibrations, and each functional's single points. Doses are 10 Pa of the precursor for 2 s and 100 Pa of each co-reactant for 10 s. optB88-vdW is close kin to rev-vdW-DF2, and RPBE has no dispersion, which can give a molecule a false barrier to landing. The model has only the film's own surface and buries free carbon only where a quantity says so, so it can miss the decomposition that ends a real window. It assumes that by-products never return, so that an uphill cycle can run, that a dose of Si or B limits itself, and that just one layer of a compound film can react in a cycle, and mixes freely. It also assumes that H and a co-reactant's own species don't crowd the precursor's, though in DFT's layers they do. Many windows rest on that, so a note gives rev-vdW-DF2's value with shared crowding where it differs. Each cycle has its own list of steps, whose choice can change a carbon-bearing precursor's growth hundreds of times, and decide whether there is any. A full layer can jam, since a step's products need their whole size in it, which can give a false lack of growth. Growth can be very sensitive to those sizes: making one residue 7% smaller cut one cycle's a hundredfold, and giving fragments that differ only in H their own sizes, in place of one, moved some onsets by over 200 K, in several functionals alike. Growth counts as the film's where it's near its composition, the precursor doesn't go on depositing with its residues, and no one foreign solid stays favoured, with over one atom a nm² of its foreign elements on the face, through all the doses (in unlimited growth, the precursor's) of the last cycle, or of most of the last ones where they swing. One usually is after some dose, so a real film may be impure. Growth doesn't count as self-limited where a longer dose of the precursor, or of a co-reactant with Al or Zn, was found to raise the deposit steeply, to several layers. All four functionals put every checked deposition from a halide, a carbonyl or RuO4 too far uphill, by about half of its enthalpy's mean size, so a lack of growth, or etching, may be false even where they agree. This model missed our pass mark against published processes (70% of each outcome right, and temperatures within 50 K, better than guessing their median and 75% in order). So did an earlier version, whose cases guided its changes. It ran at its own doses, on flat faces, and is fitted to no case, but wasn't built blind to any. Growth counted, self-limited or not, at any temperature that the paper tried, unless one foreign solid stayed favoured. The figures are rev-vdW-DF2's. Its new cases are too few for a pass. Of 6 processes that grew the metal, it grew it in 3, but all of those are just old cases with one more dose. In 6 that grew an oxide or a nitride, it grew no metal, but nothing else either. For 7 precursors, its temperatures of decomposition were a mean 219 K from the published ones (42% of the absolute temperature; +162 K with its sign), or 120 K (23%; +40 K) if their carbon can become graphite, against 85 K for guessing their median. Many of the published ones are only upper bounds, and one is disputed. On the old cases, which are no test of the changes, it grew the metal in 19 of the 24 that did (RPBE in 4, and rev-vdW-DF2 in 2 if every adsorbate crowds every other), and wrongly in 3 of the 11 that didn't. It was off by 78 K (16%; +58 K) in 18 lowest reported temperatures of growth, against 47 K for guessing, and by 267 K (50%; +255 K) in 8 of decomposition, or 126 K (24%; +37 K) with graphite, against 86 K. Temperatures outside 50 to 650 °C count as those ends, and without graphite 9 of the 15 precursors didn't decompose below 650 °C. Most of the processes that grew the metal burn the ligands of Ru, Rh or Ir, and none confirms the model's growth from a chloride, or of a silicide or an aluminide. The model also missed our pass mark on published processes for Co, Cu, Ni, Pt, W and four nitrides, with no silicide or aluminide among them. They were listed beforehand, but the model was then changed after runs on closely related cycles, and a few weren't calculated. In rev-vdW-DF2 it grew the metal in 13 of 15 that did (7 if every adsorbate crowds every other, and 4 in RPBE), though two of those were only a Cu precursor's own decomposition. The count stayed at 13 until more of nitrogen's steps were added, which made it 14, but that came after these results had been seen, so the gain is no test. It grew the metal in just 2 of 12 more that had been set aside as poorer tests. It grew a conducting nitride in 2 of 10 that did, and only from 450 °C. Of 28 that gave an oxide, another nitride or nothing, it wrongly grew the conductor in 11 (4 with that crowding), and nothing in 14. With O₂ or O₃ as the only co-reactant, all 12 processes of Co, Cu, Ni and W really gave oxides, but it gave the metal in 7. It was off by a mean 122 K (23% of the absolute temperature; +89 K with its sign) in 11 lowest reported temperatures of growth, most of all on the nitrides, against 79 K for guessing their median. In 11 temperatures of decomposition, many only bounds and none on Cu or Ni, it was off by 264 K (51%; +264 K), or 135 K (26%; +84 K) with graphite, against 66 K. Those figures count as 650 °C the 2 that didn't grow below that, and the 7 that didn't decompose (1 with graphite)."], "members": [{"member": "Co(CH2CHCH2)(CO)3", "note": "No temperature can be given in rev-vdW-DF2, r²SCAN+rVV10, optB88-vdW and RPBE. With shared crowding, 773 K. The precursor's carbon has no sink in the model's main runs, so any that stays shuts the face, and limits the growth by assumption. A lack of deposition by the precursor alone, or a window's upper end, is therefore no sign that it's stable. In the other limit, if its carbon can also become graphite with no barrier, which may be too easy, the precursor alone first goes on depositing at 475 °C in rev-vdW-DF2. Only bare C atoms and chains become graphite, so any other fragments can jam the face, and delay that by over 100 K."}, {"member": "Co(CO)3(NO)", "note": "No temperature can be given in rev-vdW-DF2, r²SCAN+rVV10, optB88-vdW and RPBE. The precursor's carbon has no sink in the model's main runs, so any that stays shuts the face, and limits the growth by assumption. A lack of deposition by the precursor alone, or a window's upper end, is therefore no sign that it's stable. In the other limit, if its carbon can also become graphite with no barrier, which may be too easy, the precursor alone still stops up to 650 °C in rev-vdW-DF2. Other residues, or fragments that don't reach bare C, can still shut the face, so that is no sign of stability either. Near or below the simulated amounts of N* and O*, DFT's layers rebuild the face or react, so their saturation is unsure, and a real face may go on reacting."}, {"member": "Co(EtCp)2", "note": "No temperature can be given in rev-vdW-DF2, r²SCAN+rVV10 and RPBE. Any metal from the precursor by itself grows at this compound face's rates, though it would soon cover the face, so such growth may be false. The precursor's carbon has no sink in the model's main runs, so any that stays shuts the face, and limits the growth by assumption. A lack of deposition by the precursor alone, or a window's upper end, is therefore no sign that it's stable. In the other limit, if its carbon can also become graphite with no barrier, which may be too easy, the precursor alone first goes on depositing at 400 °C in rev-vdW-DF2. Only bare C atoms and chains become graphite, so any other fragments can jam the face, and delay that by over 100 K."}, {"member": "Co(Me-amd)2", "note": "No temperature can be given in rev-vdW-DF2, r²SCAN+rVV10, optB88-vdW and RPBE. The precursor's carbon has no sink in the model's main runs, so any that stays shuts the face, and limits the growth by assumption. A lack of deposition by the precursor alone, or a window's upper end, is therefore no sign that it's stable. In the other limit, if its carbon can also become graphite with no barrier, which may be too easy, the precursor alone first goes on depositing at 350 °C in rev-vdW-DF2. Only bare C atoms and chains become graphite, so any other fragments can jam the face, and delay that by over 100 K. Each functional takes free Co(Me-amd)2 at its own lowest spin, with 1 unpaired electron in rev-vdW-DF2, but 3 in r²SCAN+rVV10. On the face they all began from rev-vdW-DF2's spin, so one that favours another may bind it too weakly, by up to several tenths of an eV."}, {"member": "Co(acac)2", "note": "No temperature can be given in rev-vdW-DF2, r²SCAN+rVV10, optB88-vdW and RPBE. The precursor's carbon has no sink in the model's main runs, so any that stays shuts the face, and limits the growth by assumption. A lack of deposition by the precursor alone, or a window's upper end, is therefore no sign that it's stable. In the other limit, if its carbon can also become graphite with no barrier, which may be too easy, the precursor alone still stops up to 650 °C in rev-vdW-DF2. Other residues, or fragments that don't reach bare C, can still shut the face, so that is no sign of stability either. Each functional takes free Co(acac)2 at its own lowest spin, with 1 unpaired electron in rev-vdW-DF2, but 3 in r²SCAN+rVV10. On the face they all began from rev-vdW-DF2's spin, so one that favours another may bind it too weakly, by up to several tenths of an eV. Near or below the simulated amounts of O*, DFT's layers rebuild the face or react, so their saturation is unsure, and a real face may go on reacting."}, {"member": "Co(acac)3", "note": "No temperature can be given in rev-vdW-DF2, r²SCAN+rVV10, optB88-vdW and RPBE. The precursor's carbon has no sink in the model's main runs, so any that stays shuts the face, and limits the growth by assumption. A lack of deposition by the precursor alone, or a window's upper end, is therefore no sign that it's stable. In the other limit, if its carbon can also become graphite with no barrier, which may be too easy, the precursor alone still stops up to 650 °C in rev-vdW-DF2. Other residues, or fragments that don't reach bare C, can still shut the face, so that is no sign of stability either. Near or below the simulated amounts of O*, DFT's layers rebuild the face or react, so their saturation is unsure, and a real face may go on reacting."}, {"member": "Co(iPr-amd)2", "note": "No temperature can be given in rev-vdW-DF2, r²SCAN+rVV10, optB88-vdW and RPBE. As the precursor lands, a ligand already lets go of much of its hold on the metal, so its binding includes that, and its first barriers aren't those of the whole molecule. Whether a search finds such a form is partly chance, and can make similar precursors' binding differ by over 2 eV. The precursor's carbon has no sink in the model's main runs, so any that stays shuts the face, and limits the growth by assumption. A lack of deposition by the precursor alone, or a window's upper end, is therefore no sign that it's stable. In the other limit, if its carbon can also become graphite with no barrier, which may be too easy, the precursor alone first goes on depositing at 375 °C in rev-vdW-DF2. Only bare C atoms and chains become graphite, so any other fragments can jam the face, and delay that by over 100 K. Each functional takes free Co(iPr-amd)2 at its own lowest spin, with 1 unpaired electron in rev-vdW-DF2, but 3 in r²SCAN+rVV10 and 3 in RPBE. On the face they all began from rev-vdW-DF2's spin, so one that favours another may bind it too weakly, by up to several tenths of an eV."}, {"member": "Co(iPr-dad)2", "note": "No temperature can be given in rev-vdW-DF2, r²SCAN+rVV10, optB88-vdW and RPBE. The precursor's carbon has no sink in the model's main runs, so any that stays shuts the face, and limits the growth by assumption. A lack of deposition by the precursor alone, or a window's upper end, is therefore no sign that it's stable. In the other limit, if its carbon can also become graphite with no barrier, which may be too easy, the precursor alone first goes on depositing at 500 °C in rev-vdW-DF2. Only bare C atoms and chains become graphite, so any other fragments can jam the face, and delay that by over 100 K."}, {"member": "Co(tmeda)Cl2", "note": "No temperature can be given in r²SCAN+rVV10 and RPBE. Any metal from the precursor by itself grows at this compound face's rates, though it would soon cover the face, so such growth may be false. The precursor's carbon has no sink in the model's main runs, so any that stays shuts the face, and limits the growth by assumption. A lack of deposition by the precursor alone, or a window's upper end, is therefore no sign that it's stable. In the other limit, if its carbon can also become graphite with no barrier, which may be too easy, the precursor alone first goes on depositing at 400 °C in rev-vdW-DF2. Only bare C atoms and chains become graphite, so any other fragments can jam the face, and delay that by over 100 K.", "rev-vdW-DF2": 673.0}, {"member": "Co2(CO)8", "note": "With shared crowding, 473 K. Any metal from the precursor by itself grows at this compound face's rates, though it would soon cover the face, so such growth may be false. The precursor's carbon has no sink in the model's main runs, so any that stays shuts the face, and limits the growth by assumption. A lack of deposition by the precursor alone, or a window's upper end, is therefore no sign that it's stable. In the other limit, if its carbon can also become graphite with no barrier, which may be too easy, the precursor alone first goes on depositing at 225 °C in rev-vdW-DF2. Only bare C atoms and chains become graphite, so any other fragments can jam the face, and delay that by over 100 K.", "rev-vdW-DF2": 498.0, "r²SCAN+rVV10": 448.0, "optB88-vdW": 448.0}, {"member": "CoCl2", "note": "None up to 923 K in r²SCAN+rVV10 and RPBE. For this halide the functionals may err downhill. rev-vdW-DF2's enthalpy of 1/2 [CoCl2]2(g) → Co(s) + Cl2(g) at 25 °C is 0.99 eV, 40% under ωB97M-V's 1.66 (which uses the metal's measured sublimation), and optB88-vdW's is near it. So their growth, above all by the precursor alone, may be false or begin too cold. Any metal from the precursor by itself grows at this compound face's rates, though it would soon cover the face, so such growth may be false. In rev-vdW-DF2 CoCl2's dose is over 10,000 times its vapour pressure at 50 to 225 °C, so it would probably just condense there. The model doesn't let it, so any growth there may be false.", "rev-vdW-DF2": 523.0, "optB88-vdW": 598.0}, {"member": "CoCp(CO)2", "note": "No temperature can be given in rev-vdW-DF2, r²SCAN+rVV10, optB88-vdW and RPBE. As the precursor lands, a ligand already lets go of much of its hold on the metal, so its binding includes that, and its first barriers aren't those of the whole molecule. Whether a search finds such a form is partly chance, and can make similar precursors' binding differ by over 2 eV. The precursor's carbon has no sink in the model's main runs, so any that stays shuts the face, and limits the growth by assumption. A lack of deposition by the precursor alone, or a window's upper end, is therefore no sign that it's stable. In the other limit, if its carbon can also become graphite with no barrier, which may be too easy, the precursor alone first goes on depositing at 450 °C in rev-vdW-DF2. Only bare C atoms and chains become graphite, so any other fragments can jam the face, and delay that by over 100 K."}, {"member": "CoH(PF3)4", "note": "None up to 923 K in rev-vdW-DF2, r²SCAN+rVV10 and RPBE. Any metal from the precursor by itself grows at this compound face's rates, though it would soon cover the face, so such growth may be false. ", "optB88-vdW": 923.0}]}, {"quantity": "the lowest temperature at which one dose of the precursor by itself leaves a C atom a nm² in broken ligands, in K", "methods_and_checks": ["Our own mean-field simulations of thermal ALD on one face of the film, every 25 °C from 50 to 650 °C, with rate constants from plane-wave DFT: rev-vdW-DF2's structures and vibrations, and each functional's single points. Doses are 10 Pa of the precursor for 2 s and 100 Pa of each co-reactant for 10 s. optB88-vdW is close kin to rev-vdW-DF2, and RPBE has no dispersion, which can give a molecule a false barrier to landing. The model has only the film's own surface and buries free carbon only where a quantity says so, so it can miss the decomposition that ends a real window. It assumes that by-products never return, so that an uphill cycle can run, that a dose of Si or B limits itself, and that just one layer of a compound film can react in a cycle, and mixes freely. It also assumes that H and a co-reactant's own species don't crowd the precursor's, though in DFT's layers they do. Many windows rest on that, so a note gives rev-vdW-DF2's value with shared crowding where it differs. Each cycle has its own list of steps, whose choice can change a carbon-bearing precursor's growth hundreds of times, and decide whether there is any. A full layer can jam, since a step's products need their whole size in it, which can give a false lack of growth. Growth can be very sensitive to those sizes: making one residue 7% smaller cut one cycle's a hundredfold, and giving fragments that differ only in H their own sizes, in place of one, moved some onsets by over 200 K, in several functionals alike. Growth counts as the film's where it's near its composition, the precursor doesn't go on depositing with its residues, and no one foreign solid stays favoured, with over one atom a nm² of its foreign elements on the face, through all the doses (in unlimited growth, the precursor's) of the last cycle, or of most of the last ones where they swing. One usually is after some dose, so a real film may be impure. Growth doesn't count as self-limited where a longer dose of the precursor, or of a co-reactant with Al or Zn, was found to raise the deposit steeply, to several layers. All four functionals put every checked deposition from a halide, a carbonyl or RuO4 too far uphill, by about half of its enthalpy's mean size, so a lack of growth, or etching, may be false even where they agree. This model missed our pass mark against published processes (70% of each outcome right, and temperatures within 50 K, better than guessing their median and 75% in order). So did an earlier version, whose cases guided its changes. It ran at its own doses, on flat faces, and is fitted to no case, but wasn't built blind to any. Growth counted, self-limited or not, at any temperature that the paper tried, unless one foreign solid stayed favoured. The figures are rev-vdW-DF2's. Its new cases are too few for a pass. Of 6 processes that grew the metal, it grew it in 3, but all of those are just old cases with one more dose. In 6 that grew an oxide or a nitride, it grew no metal, but nothing else either. For 7 precursors, its temperatures of decomposition were a mean 219 K from the published ones (42% of the absolute temperature; +162 K with its sign), or 120 K (23%; +40 K) if their carbon can become graphite, against 85 K for guessing their median. Many of the published ones are only upper bounds, and one is disputed. On the old cases, which are no test of the changes, it grew the metal in 19 of the 24 that did (RPBE in 4, and rev-vdW-DF2 in 2 if every adsorbate crowds every other), and wrongly in 3 of the 11 that didn't. It was off by 78 K (16%; +58 K) in 18 lowest reported temperatures of growth, against 47 K for guessing, and by 267 K (50%; +255 K) in 8 of decomposition, or 126 K (24%; +37 K) with graphite, against 86 K. Temperatures outside 50 to 650 °C count as those ends, and without graphite 9 of the 15 precursors didn't decompose below 650 °C. Most of the processes that grew the metal burn the ligands of Ru, Rh or Ir, and none confirms the model's growth from a chloride, or of a silicide or an aluminide. The model also missed our pass mark on published processes for Co, Cu, Ni, Pt, W and four nitrides, with no silicide or aluminide among them. They were listed beforehand, but the model was then changed after runs on closely related cycles, and a few weren't calculated. In rev-vdW-DF2 it grew the metal in 13 of 15 that did (7 if every adsorbate crowds every other, and 4 in RPBE), though two of those were only a Cu precursor's own decomposition. The count stayed at 13 until more of nitrogen's steps were added, which made it 14, but that came after these results had been seen, so the gain is no test. It grew the metal in just 2 of 12 more that had been set aside as poorer tests. It grew a conducting nitride in 2 of 10 that did, and only from 450 °C. Of 28 that gave an oxide, another nitride or nothing, it wrongly grew the conductor in 11 (4 with that crowding), and nothing in 14. With O₂ or O₃ as the only co-reactant, all 12 processes of Co, Cu, Ni and W really gave oxides, but it gave the metal in 7. It was off by a mean 122 K (23% of the absolute temperature; +89 K with its sign) in 11 lowest reported temperatures of growth, most of all on the nitrides, against 79 K for guessing their median. In 11 temperatures of decomposition, many only bounds and none on Cu or Ni, it was off by 264 K (51%; +264 K), or 135 K (26%; +84 K) with graphite, against 66 K. Those figures count as 650 °C the 2 that didn't grow below that, and the 7 that didn't decompose (1 with graphite)."], "members": [{"member": "Co(CH2CHCH2)(CO)3", "note": "None up to 923 K in RPBE. Perhaps lower in rev-vdW-DF2, r²SCAN+rVV10 and optB88-vdW. The precursor's carbon has no sink in the model's main runs, so any that stays shuts the face, and limits the growth by assumption. A lack of deposition by the precursor alone, or a window's upper end, is therefore no sign that it's stable. In the other limit, if its carbon can also become graphite with no barrier, which may be too easy, the precursor alone first goes on depositing at 475 °C in rev-vdW-DF2. Only bare C atoms and chains become graphite, so any other fragments can jam the face, and delay that by over 100 K."}, {"member": "Co(CO)3(NO)", "note": "None up to 923 K in rev-vdW-DF2, r²SCAN+rVV10, optB88-vdW and RPBE. The precursor's carbon has no sink in the model's main runs, so any that stays shuts the face, and limits the growth by assumption. A lack of deposition by the precursor alone, or a window's upper end, is therefore no sign that it's stable. In the other limit, if its carbon can also become graphite with no barrier, which may be too easy, the precursor alone still stops up to 650 °C in rev-vdW-DF2. Other residues, or fragments that don't reach bare C, can still shut the face, so that is no sign of stability either. Near or below the simulated amounts of N* and O*, DFT's layers rebuild the face or react, so their saturation is unsure, and a real face may go on reacting."}, {"member": "Co(EtCp)2", "note": "None up to 923 K in RPBE. Perhaps lower in rev-vdW-DF2, r²SCAN+rVV10 and optB88-vdW. Any metal from the precursor by itself grows at this compound face's rates, though it would soon cover the face, so such growth may be false. The precursor's carbon has no sink in the model's main runs, so any that stays shuts the face, and limits the growth by assumption. A lack of deposition by the precursor alone, or a window's upper end, is therefore no sign that it's stable. In the other limit, if its carbon can also become graphite with no barrier, which may be too easy, the precursor alone first goes on depositing at 400 °C in rev-vdW-DF2. Only bare C atoms and chains become graphite, so any other fragments can jam the face, and delay that by over 100 K."}, {"member": "Co(Me-amd)2", "note": "None up to 923 K in RPBE. Perhaps lower in rev-vdW-DF2, r²SCAN+rVV10 and optB88-vdW. The precursor's carbon has no sink in the model's main runs, so any that stays shuts the face, and limits the growth by assumption. A lack of deposition by the precursor alone, or a window's upper end, is therefore no sign that it's stable. In the other limit, if its carbon can also become graphite with no barrier, which may be too easy, the precursor alone first goes on depositing at 350 °C in rev-vdW-DF2. Only bare C atoms and chains become graphite, so any other fragments can jam the face, and delay that by over 100 K. Each functional takes free Co(Me-amd)2 at its own lowest spin, with 1 unpaired electron in rev-vdW-DF2, but 3 in r²SCAN+rVV10. On the face they all began from rev-vdW-DF2's spin, so one that favours another may bind it too weakly, by up to several tenths of an eV."}, {"member": "Co(acac)2", "note": "None up to 923 K in RPBE. Perhaps lower in rev-vdW-DF2, r²SCAN+rVV10 and optB88-vdW. The precursor's carbon has no sink in the model's main runs, so any that stays shuts the face, and limits the growth by assumption. A lack of deposition by the precursor alone, or a window's upper end, is therefore no sign that it's stable. In the other limit, if its carbon can also become graphite with no barrier, which may be too easy, the precursor alone still stops up to 650 °C in rev-vdW-DF2. Other residues, or fragments that don't reach bare C, can still shut the face, so that is no sign of stability either. Each functional takes free Co(acac)2 at its own lowest spin, with 1 unpaired electron in rev-vdW-DF2, but 3 in r²SCAN+rVV10. On the face they all began from rev-vdW-DF2's spin, so one that favours another may bind it too weakly, by up to several tenths of an eV. Near or below the simulated amounts of O*, DFT's layers rebuild the face or react, so their saturation is unsure, and a real face may go on reacting."}, {"member": "Co(acac)3", "note": "None up to 923 K in RPBE. Perhaps lower in rev-vdW-DF2, r²SCAN+rVV10 and optB88-vdW. The precursor's carbon has no sink in the model's main runs, so any that stays shuts the face, and limits the growth by assumption. A lack of deposition by the precursor alone, or a window's upper end, is therefore no sign that it's stable. In the other limit, if its carbon can also become graphite with no barrier, which may be too easy, the precursor alone still stops up to 650 °C in rev-vdW-DF2. Other residues, or fragments that don't reach bare C, can still shut the face, so that is no sign of stability either. Near or below the simulated amounts of O*, DFT's layers rebuild the face or react, so their saturation is unsure, and a real face may go on reacting."}, {"member": "Co(iPr-amd)2", "note": "None up to 923 K in RPBE. Perhaps lower in rev-vdW-DF2, r²SCAN+rVV10 and optB88-vdW. As the precursor lands, a ligand already lets go of much of its hold on the metal, so its binding includes that, and its first barriers aren't those of the whole molecule. Whether a search finds such a form is partly chance, and can make similar precursors' binding differ by over 2 eV. The precursor's carbon has no sink in the model's main runs, so any that stays shuts the face, and limits the growth by assumption. A lack of deposition by the precursor alone, or a window's upper end, is therefore no sign that it's stable. In the other limit, if its carbon can also become graphite with no barrier, which may be too easy, the precursor alone first goes on depositing at 375 °C in rev-vdW-DF2. Only bare C atoms and chains become graphite, so any other fragments can jam the face, and delay that by over 100 K. Each functional takes free Co(iPr-amd)2 at its own lowest spin, with 1 unpaired electron in rev-vdW-DF2, but 3 in r²SCAN+rVV10 and 3 in RPBE. On the face they all began from rev-vdW-DF2's spin, so one that favours another may bind it too weakly, by up to several tenths of an eV."}, {"member": "Co(iPr-dad)2", "note": "None up to 923 K in RPBE. Perhaps lower in rev-vdW-DF2, r²SCAN+rVV10 and optB88-vdW. The precursor's carbon has no sink in the model's main runs, so any that stays shuts the face, and limits the growth by assumption. A lack of deposition by the precursor alone, or a window's upper end, is therefore no sign that it's stable. In the other limit, if its carbon can also become graphite with no barrier, which may be too easy, the precursor alone first goes on depositing at 500 °C in rev-vdW-DF2. Only bare C atoms and chains become graphite, so any other fragments can jam the face, and delay that by over 100 K."}, {"member": "Co(tmeda)Cl2", "note": "None up to 923 K in RPBE. Perhaps lower in rev-vdW-DF2 and r²SCAN+rVV10. Any metal from the precursor by itself grows at this compound face's rates, though it would soon cover the face, so such growth may be false. The precursor's carbon has no sink in the model's main runs, so any that stays shuts the face, and limits the growth by assumption. A lack of deposition by the precursor alone, or a window's upper end, is therefore no sign that it's stable. In the other limit, if its carbon can also become graphite with no barrier, which may be too easy, the precursor alone first goes on depositing at 400 °C in rev-vdW-DF2. Only bare C atoms and chains become graphite, so any other fragments can jam the face, and delay that by over 100 K."}, {"member": "Co2(CO)8", "note": "None up to 923 K in rev-vdW-DF2, r²SCAN+rVV10, optB88-vdW and RPBE. Any metal from the precursor by itself grows at this compound face's rates, though it would soon cover the face, so such growth may be false. The precursor's carbon has no sink in the model's main runs, so any that stays shuts the face, and limits the growth by assumption. A lack of deposition by the precursor alone, or a window's upper end, is therefore no sign that it's stable. In the other limit, if its carbon can also become graphite with no barrier, which may be too easy, the precursor alone first goes on depositing at 225 °C in rev-vdW-DF2. Only bare C atoms and chains become graphite, so any other fragments can jam the face, and delay that by over 100 K."}, {"member": "CoCp(CO)2", "note": "Perhaps lower in rev-vdW-DF2, r²SCAN+rVV10, optB88-vdW and RPBE. As the precursor lands, a ligand already lets go of much of its hold on the metal, so its binding includes that, and its first barriers aren't those of the whole molecule. Whether a search finds such a form is partly chance, and can make similar precursors' binding differ by over 2 eV. The precursor's carbon has no sink in the model's main runs, so any that stays shuts the face, and limits the growth by assumption. A lack of deposition by the precursor alone, or a window's upper end, is therefore no sign that it's stable. In the other limit, if its carbon can also become graphite with no barrier, which may be too easy, the precursor alone first goes on depositing at 450 °C in rev-vdW-DF2. Only bare C atoms and chains become graphite, so any other fragments can jam the face, and delay that by over 100 K."}]}, {"quantity": "the lowest temperature at which the precursor by itself goes on depositing if its carbon can also become graphite with no barrier, in K", "methods_and_checks": ["Our own mean-field simulations of thermal ALD on one face of the film, every 25 °C from 50 to 650 °C, with rate constants from plane-wave DFT: rev-vdW-DF2's structures and vibrations, and each functional's single points. Doses are 10 Pa of the precursor for 2 s and 100 Pa of each co-reactant for 10 s. optB88-vdW is close kin to rev-vdW-DF2, and RPBE has no dispersion, which can give a molecule a false barrier to landing. The model has only the film's own surface and buries free carbon only where a quantity says so, so it can miss the decomposition that ends a real window. It assumes that by-products never return, so that an uphill cycle can run, that a dose of Si or B limits itself, and that just one layer of a compound film can react in a cycle, and mixes freely. It also assumes that H and a co-reactant's own species don't crowd the precursor's, though in DFT's layers they do. Many windows rest on that, so a note gives rev-vdW-DF2's value with shared crowding where it differs. Each cycle has its own list of steps, whose choice can change a carbon-bearing precursor's growth hundreds of times, and decide whether there is any. A full layer can jam, since a step's products need their whole size in it, which can give a false lack of growth. Growth can be very sensitive to those sizes: making one residue 7% smaller cut one cycle's a hundredfold, and giving fragments that differ only in H their own sizes, in place of one, moved some onsets by over 200 K, in several functionals alike. Growth counts as the film's where it's near its composition, the precursor doesn't go on depositing with its residues, and no one foreign solid stays favoured, with over one atom a nm² of its foreign elements on the face, through all the doses (in unlimited growth, the precursor's) of the last cycle, or of most of the last ones where they swing. One usually is after some dose, so a real film may be impure. Growth doesn't count as self-limited where a longer dose of the precursor, or of a co-reactant with Al or Zn, was found to raise the deposit steeply, to several layers. All four functionals put every checked deposition from a halide, a carbonyl or RuO4 too far uphill, by about half of its enthalpy's mean size, so a lack of growth, or etching, may be false even where they agree. This model missed our pass mark against published processes (70% of each outcome right, and temperatures within 50 K, better than guessing their median and 75% in order). So did an earlier version, whose cases guided its changes. It ran at its own doses, on flat faces, and is fitted to no case, but wasn't built blind to any. Growth counted, self-limited or not, at any temperature that the paper tried, unless one foreign solid stayed favoured. The figures are rev-vdW-DF2's. Its new cases are too few for a pass. Of 6 processes that grew the metal, it grew it in 3, but all of those are just old cases with one more dose. In 6 that grew an oxide or a nitride, it grew no metal, but nothing else either. For 7 precursors, its temperatures of decomposition were a mean 219 K from the published ones (42% of the absolute temperature; +162 K with its sign), or 120 K (23%; +40 K) if their carbon can become graphite, against 85 K for guessing their median. Many of the published ones are only upper bounds, and one is disputed. On the old cases, which are no test of the changes, it grew the metal in 19 of the 24 that did (RPBE in 4, and rev-vdW-DF2 in 2 if every adsorbate crowds every other), and wrongly in 3 of the 11 that didn't. It was off by 78 K (16%; +58 K) in 18 lowest reported temperatures of growth, against 47 K for guessing, and by 267 K (50%; +255 K) in 8 of decomposition, or 126 K (24%; +37 K) with graphite, against 86 K. Temperatures outside 50 to 650 °C count as those ends, and without graphite 9 of the 15 precursors didn't decompose below 650 °C. Most of the processes that grew the metal burn the ligands of Ru, Rh or Ir, and none confirms the model's growth from a chloride, or of a silicide or an aluminide. The model also missed our pass mark on published processes for Co, Cu, Ni, Pt, W and four nitrides, with no silicide or aluminide among them. They were listed beforehand, but the model was then changed after runs on closely related cycles, and a few weren't calculated. In rev-vdW-DF2 it grew the metal in 13 of 15 that did (7 if every adsorbate crowds every other, and 4 in RPBE), though two of those were only a Cu precursor's own decomposition. The count stayed at 13 until more of nitrogen's steps were added, which made it 14, but that came after these results had been seen, so the gain is no test. It grew the metal in just 2 of 12 more that had been set aside as poorer tests. It grew a conducting nitride in 2 of 10 that did, and only from 450 °C. Of 28 that gave an oxide, another nitride or nothing, it wrongly grew the conductor in 11 (4 with that crowding), and nothing in 14. With O₂ or O₃ as the only co-reactant, all 12 processes of Co, Cu, Ni and W really gave oxides, but it gave the metal in 7. It was off by a mean 122 K (23% of the absolute temperature; +89 K with its sign) in 11 lowest reported temperatures of growth, most of all on the nitrides, against 79 K for guessing their median. In 11 temperatures of decomposition, many only bounds and none on Cu or Ni, it was off by 264 K (51%; +264 K), or 135 K (26%; +84 K) with graphite, against 66 K. Those figures count as 650 °C the 2 that didn't grow below that, and the 7 that didn't decompose (1 with graphite)."], "members": [{"member": "Co(CH2CHCH2)(CO)3", "note": "No temperature can be given in RPBE. With shared crowding, none. The precursor's carbon has no sink in the model's main runs, so any that stays shuts the face, and limits the growth by assumption. A lack of deposition by the precursor alone, or a window's upper end, is therefore no sign that it's stable. In the other limit, if its carbon can also become graphite with no barrier, which may be too easy, the precursor alone first goes on depositing at 475 °C in rev-vdW-DF2. Only bare C atoms and chains become graphite, so any other fragments can jam the face, and delay that by over 100 K.", "rev-vdW-DF2": 748.0, "optB88-vdW": 723.0}, {"member": "Co(CO)3(NO)", "note": "No temperature can be given in rev-vdW-DF2, r²SCAN+rVV10, optB88-vdW and RPBE. The precursor's carbon has no sink in the model's main runs, so any that stays shuts the face, and limits the growth by assumption. A lack of deposition by the precursor alone, or a window's upper end, is therefore no sign that it's stable. In the other limit, if its carbon can also become graphite with no barrier, which may be too easy, the precursor alone still stops up to 650 °C in rev-vdW-DF2. Other residues, or fragments that don't reach bare C, can still shut the face, so that is no sign of stability either. Near or below the simulated amounts of N* and O*, DFT's layers rebuild the face or react, so their saturation is unsure, and a real face may go on reacting."}, {"member": "Co(EtCp)2", "note": "No temperature can be given in RPBE. With shared crowding, none. Any metal from the precursor by itself grows at this compound face's rates, though it would soon cover the face, so such growth may be false. The precursor's carbon has no sink in the model's main runs, so any that stays shuts the face, and limits the growth by assumption. A lack of deposition by the precursor alone, or a window's upper end, is therefore no sign that it's stable. In the other limit, if its carbon can also become graphite with no barrier, which may be too easy, the precursor alone first goes on depositing at 400 °C in rev-vdW-DF2. Only bare C atoms and chains become graphite, so any other fragments can jam the face, and delay that by over 100 K.", "rev-vdW-DF2": 673.0, "optB88-vdW": 698.0}, {"member": "Co(Me-amd)2", "note": "No temperature can be given in RPBE. With shared crowding, none. The precursor's carbon has no sink in the model's main runs, so any that stays shuts the face, and limits the growth by assumption. A lack of deposition by the precursor alone, or a window's upper end, is therefore no sign that it's stable. In the other limit, if its carbon can also become graphite with no barrier, which may be too easy, the precursor alone first goes on depositing at 350 °C in rev-vdW-DF2. Only bare C atoms and chains become graphite, so any other fragments can jam the face, and delay that by over 100 K. Each functional takes free Co(Me-amd)2 at its own lowest spin, with 1 unpaired electron in rev-vdW-DF2, but 3 in r²SCAN+rVV10. On the face they all began from rev-vdW-DF2's spin, so one that favours another may bind it too weakly, by up to several tenths of an eV.", "rev-vdW-DF2": 623.0, "r²SCAN+rVV10": 698.0, "optB88-vdW": 598.0}, {"member": "Co(acac)2", "note": "No temperature can be given in rev-vdW-DF2, r²SCAN+rVV10, optB88-vdW and RPBE. The precursor's carbon has no sink in the model's main runs, so any that stays shuts the face, and limits the growth by assumption. A lack of deposition by the precursor alone, or a window's upper end, is therefore no sign that it's stable. In the other limit, if its carbon can also become graphite with no barrier, which may be too easy, the precursor alone still stops up to 650 °C in rev-vdW-DF2. Other residues, or fragments that don't reach bare C, can still shut the face, so that is no sign of stability either. Each functional takes free Co(acac)2 at its own lowest spin, with 1 unpaired electron in rev-vdW-DF2, but 3 in r²SCAN+rVV10. On the face they all began from rev-vdW-DF2's spin, so one that favours another may bind it too weakly, by up to several tenths of an eV. Near or below the simulated amounts of O*, DFT's layers rebuild the face or react, so their saturation is unsure, and a real face may go on reacting."}, {"member": "Co(acac)3", "note": "No temperature can be given in rev-vdW-DF2, r²SCAN+rVV10, optB88-vdW and RPBE. The precursor's carbon has no sink in the model's main runs, so any that stays shuts the face, and limits the growth by assumption. A lack of deposition by the precursor alone, or a window's upper end, is therefore no sign that it's stable. In the other limit, if its carbon can also become graphite with no barrier, which may be too easy, the precursor alone still stops up to 650 °C in rev-vdW-DF2. Other residues, or fragments that don't reach bare C, can still shut the face, so that is no sign of stability either. Near or below the simulated amounts of O*, DFT's layers rebuild the face or react, so their saturation is unsure, and a real face may go on reacting."}, {"member": "Co(iPr-amd)2", "note": "No temperature can be given in RPBE. With shared crowding, none. As the precursor lands, a ligand already lets go of much of its hold on the metal, so its binding includes that, and its first barriers aren't those of the whole molecule. Whether a search finds such a form is partly chance, and can make similar precursors' binding differ by over 2 eV. The precursor's carbon has no sink in the model's main runs, so any that stays shuts the face, and limits the growth by assumption. A lack of deposition by the precursor alone, or a window's upper end, is therefore no sign that it's stable. In the other limit, if its carbon can also become graphite with no barrier, which may be too easy, the precursor alone first goes on depositing at 375 °C in rev-vdW-DF2. Only bare C atoms and chains become graphite, so any other fragments can jam the face, and delay that by over 100 K. Each functional takes free Co(iPr-amd)2 at its own lowest spin, with 1 unpaired electron in rev-vdW-DF2, but 3 in r²SCAN+rVV10 and 3 in RPBE. On the face they all began from rev-vdW-DF2's spin, so one that favours another may bind it too weakly, by up to several tenths of an eV.", "r²SCAN+rVV10": 698.0, "optB88-vdW": 623.0}, {"member": "Co(iPr-dad)2", "note": "No temperature can be given in RPBE. With shared crowding, none. The precursor's carbon has no sink in the model's main runs, so any that stays shuts the face, and limits the growth by assumption. A lack of deposition by the precursor alone, or a window's upper end, is therefore no sign that it's stable. In the other limit, if its carbon can also become graphite with no barrier, which may be too easy, the precursor alone first goes on depositing at 500 °C in rev-vdW-DF2. Only bare C atoms and chains become graphite, so any other fragments can jam the face, and delay that by over 100 K.", "rev-vdW-DF2": 773.0, "r²SCAN+rVV10": 848.0, "optB88-vdW": 773.0}, {"member": "Co(tmeda)Cl2", "note": "No temperature can be given in RPBE. With shared crowding, none. Any metal from the precursor by itself grows at this compound face's rates, though it would soon cover the face, so such growth may be false. The precursor's carbon has no sink in the model's main runs, so any that stays shuts the face, and limits the growth by assumption. A lack of deposition by the precursor alone, or a window's upper end, is therefore no sign that it's stable. In the other limit, if its carbon can also become graphite with no barrier, which may be too easy, the precursor alone first goes on depositing at 400 °C in rev-vdW-DF2. Only bare C atoms and chains become graphite, so any other fragments can jam the face, and delay that by over 100 K.", "rev-vdW-DF2": 673.0, "r²SCAN+rVV10": 773.0}, {"member": "Co2(CO)8", "note": "With shared crowding, 473 K. Any metal from the precursor by itself grows at this compound face's rates, though it would soon cover the face, so such growth may be false. The precursor's carbon has no sink in the model's main runs, so any that stays shuts the face, and limits the growth by assumption. A lack of deposition by the precursor alone, or a window's upper end, is therefore no sign that it's stable. In the other limit, if its carbon can also become graphite with no barrier, which may be too easy, the precursor alone first goes on depositing at 225 °C in rev-vdW-DF2. Only bare C atoms and chains become graphite, so any other fragments can jam the face, and delay that by over 100 K.", "rev-vdW-DF2": 498.0, "r²SCAN+rVV10": 448.0, "optB88-vdW": 448.0}, {"member": "CoCp(CO)2", "note": "With shared crowding, 748 K. As the precursor lands, a ligand already lets go of much of its hold on the metal, so its binding includes that, and its first barriers aren't those of the whole molecule. Whether a search finds such a form is partly chance, and can make similar precursors' binding differ by over 2 eV. The precursor's carbon has no sink in the model's main runs, so any that stays shuts the face, and limits the growth by assumption. A lack of deposition by the precursor alone, or a window's upper end, is therefore no sign that it's stable. In the other limit, if its carbon can also become graphite with no barrier, which may be too easy, the precursor alone first goes on depositing at 450 °C in rev-vdW-DF2. Only bare C atoms and chains become graphite, so any other fragments can jam the face, and delay that by over 100 K.", "rev-vdW-DF2": 723.0, "r²SCAN+rVV10": 748.0, "optB88-vdW": 748.0, "RPBE": 898.0}]}, {"quantity": "the width of the film's window of self-limited growth up to 400 °C, in K (25 for each temperature in it)", "methods_and_checks": ["Our own mean-field simulations of thermal ALD on one face of the film, every 25 °C from 50 to 650 °C, with rate constants from plane-wave DFT: rev-vdW-DF2's structures and vibrations, and each functional's single points. Doses are 10 Pa of the precursor for 2 s and 100 Pa of each co-reactant for 10 s. optB88-vdW is close kin to rev-vdW-DF2, and RPBE has no dispersion, which can give a molecule a false barrier to landing. The model has only the film's own surface and buries free carbon only where a quantity says so, so it can miss the decomposition that ends a real window. It assumes that by-products never return, so that an uphill cycle can run, that a dose of Si or B limits itself, and that just one layer of a compound film can react in a cycle, and mixes freely. It also assumes that H and a co-reactant's own species don't crowd the precursor's, though in DFT's layers they do. Many windows rest on that, so a note gives rev-vdW-DF2's value with shared crowding where it differs. Each cycle has its own list of steps, whose choice can change a carbon-bearing precursor's growth hundreds of times, and decide whether there is any. A full layer can jam, since a step's products need their whole size in it, which can give a false lack of growth. Growth can be very sensitive to those sizes: making one residue 7% smaller cut one cycle's a hundredfold, and giving fragments that differ only in H their own sizes, in place of one, moved some onsets by over 200 K, in several functionals alike. Growth counts as the film's where it's near its composition, the precursor doesn't go on depositing with its residues, and no one foreign solid stays favoured, with over one atom a nm² of its foreign elements on the face, through all the doses (in unlimited growth, the precursor's) of the last cycle, or of most of the last ones where they swing. One usually is after some dose, so a real film may be impure. Growth doesn't count as self-limited where a longer dose of the precursor, or of a co-reactant with Al or Zn, was found to raise the deposit steeply, to several layers. All four functionals put every checked deposition from a halide, a carbonyl or RuO4 too far uphill, by about half of its enthalpy's mean size, so a lack of growth, or etching, may be false even where they agree. This model missed our pass mark against published processes (70% of each outcome right, and temperatures within 50 K, better than guessing their median and 75% in order). So did an earlier version, whose cases guided its changes. It ran at its own doses, on flat faces, and is fitted to no case, but wasn't built blind to any. Growth counted, self-limited or not, at any temperature that the paper tried, unless one foreign solid stayed favoured. The figures are rev-vdW-DF2's. Its new cases are too few for a pass. Of 6 processes that grew the metal, it grew it in 3, but all of those are just old cases with one more dose. In 6 that grew an oxide or a nitride, it grew no metal, but nothing else either. For 7 precursors, its temperatures of decomposition were a mean 219 K from the published ones (42% of the absolute temperature; +162 K with its sign), or 120 K (23%; +40 K) if their carbon can become graphite, against 85 K for guessing their median. Many of the published ones are only upper bounds, and one is disputed. On the old cases, which are no test of the changes, it grew the metal in 19 of the 24 that did (RPBE in 4, and rev-vdW-DF2 in 2 if every adsorbate crowds every other), and wrongly in 3 of the 11 that didn't. It was off by 78 K (16%; +58 K) in 18 lowest reported temperatures of growth, against 47 K for guessing, and by 267 K (50%; +255 K) in 8 of decomposition, or 126 K (24%; +37 K) with graphite, against 86 K. Temperatures outside 50 to 650 °C count as those ends, and without graphite 9 of the 15 precursors didn't decompose below 650 °C. Most of the processes that grew the metal burn the ligands of Ru, Rh or Ir, and none confirms the model's growth from a chloride, or of a silicide or an aluminide. The model also missed our pass mark on published processes for Co, Cu, Ni, Pt, W and four nitrides, with no silicide or aluminide among them. They were listed beforehand, but the model was then changed after runs on closely related cycles, and a few weren't calculated. In rev-vdW-DF2 it grew the metal in 13 of 15 that did (7 if every adsorbate crowds every other, and 4 in RPBE), though two of those were only a Cu precursor's own decomposition. The count stayed at 13 until more of nitrogen's steps were added, which made it 14, but that came after these results had been seen, so the gain is no test. It grew the metal in just 2 of 12 more that had been set aside as poorer tests. It grew a conducting nitride in 2 of 10 that did, and only from 450 °C. Of 28 that gave an oxide, another nitride or nothing, it wrongly grew the conductor in 11 (4 with that crowding), and nothing in 14. With O₂ or O₃ as the only co-reactant, all 12 processes of Co, Cu, Ni and W really gave oxides, but it gave the metal in 7. It was off by a mean 122 K (23% of the absolute temperature; +89 K with its sign) in 11 lowest reported temperatures of growth, most of all on the nitrides, against 79 K for guessing their median. In 11 temperatures of decomposition, many only bounds and none on Cu or Ni, it was off by 264 K (51%; +264 K), or 135 K (26%; +84 K) with graphite, against 66 K. Those figures count as 650 °C the 2 that didn't grow below that, and the 7 that didn't decompose (1 with graphite)."], "members": [{"member": "Co(CH2CHCH2)(CO)3", "note": "The precursor's carbon has no sink in the model's main runs, so any that stays shuts the face, and limits the growth by assumption. A lack of deposition by the precursor alone, or a window's upper end, is therefore no sign that it's stable. In the other limit, if its carbon can also become graphite with no barrier, which may be too easy, the precursor alone first goes on depositing at 475 °C in rev-vdW-DF2. Only bare C atoms and chains become graphite, so any other fragments can jam the face, and delay that by over 100 K. Up to 400 °C the film is etched as CoCl2 in only some functionals (400 °C in RPBE), so that may be their error.", "rev-vdW-DF2": 0.0, "r²SCAN+rVV10": 0.0, "optB88-vdW": 0.0, "RPBE": 0.0}, {"member": "Co(CO)3(NO)", "note": "The precursor's carbon has no sink in the model's main runs, so any that stays shuts the face, and limits the growth by assumption. A lack of deposition by the precursor alone, or a window's upper end, is therefore no sign that it's stable. In the other limit, if its carbon can also become graphite with no barrier, which may be too easy, the precursor alone still stops up to 650 °C in rev-vdW-DF2. Other residues, or fragments that don't reach bare C, can still shut the face, so that is no sign of stability either. Up to 400 °C the film is etched as CoCl2 in only some functionals (400 °C in r²SCAN+rVV10; 400 °C in optB88-vdW), so that may be their error. Near or below the simulated amounts of N* and O*, DFT's layers rebuild the face or react, so their saturation is unsure, and a real face may go on reacting.", "rev-vdW-DF2": 0.0, "r²SCAN+rVV10": 0.0, "optB88-vdW": 0.0, "RPBE": 0.0}, {"member": "Co(EtCp)2", "note": "Any metal from the precursor by itself grows at this compound face's rates, though it would soon cover the face, so such growth may be false. The precursor's carbon has no sink in the model's main runs, so any that stays shuts the face, and limits the growth by assumption. A lack of deposition by the precursor alone, or a window's upper end, is therefore no sign that it's stable. In the other limit, if its carbon can also become graphite with no barrier, which may be too easy, the precursor alone first goes on depositing at 400 °C in rev-vdW-DF2. Only bare C atoms and chains become graphite, so any other fragments can jam the face, and delay that by over 100 K. Up to 400 °C the film is etched as CoCl2 in only some functionals (375 to 400 °C in r²SCAN+rVV10; 375 to 400 °C in optB88-vdW; 400 °C in RPBE), so that may be their error.", "rev-vdW-DF2": 0.0, "r²SCAN+rVV10": 0.0, "optB88-vdW": 0.0, "RPBE": 0.0}, {"member": "Co(Me-amd)2", "note": "The precursor's carbon has no sink in the model's main runs, so any that stays shuts the face, and limits the growth by assumption. A lack of deposition by the precursor alone, or a window's upper end, is therefore no sign that it's stable. In the other limit, if its carbon can also become graphite with no barrier, which may be too easy, the precursor alone first goes on depositing at 350 °C in rev-vdW-DF2. Only bare C atoms and chains become graphite, so any other fragments can jam the face, and delay that by over 100 K. Each functional takes free Co(Me-amd)2 at its own lowest spin, with 1 unpaired electron in rev-vdW-DF2, but 3 in r²SCAN+rVV10. On the face they all began from rev-vdW-DF2's spin, so one that favours another may bind it too weakly, by up to several tenths of an eV. Up to 400 °C the film is etched as CoCl2 in only some functionals (400 °C in RPBE), so that may be their error.", "rev-vdW-DF2": 0.0, "r²SCAN+rVV10": 0.0, "optB88-vdW": 0.0, "RPBE": 0.0}, {"member": "Co(acac)2", "note": "The precursor's carbon has no sink in the model's main runs, so any that stays shuts the face, and limits the growth by assumption. A lack of deposition by the precursor alone, or a window's upper end, is therefore no sign that it's stable. In the other limit, if its carbon can also become graphite with no barrier, which may be too easy, the precursor alone still stops up to 650 °C in rev-vdW-DF2. Other residues, or fragments that don't reach bare C, can still shut the face, so that is no sign of stability either. Each functional takes free Co(acac)2 at its own lowest spin, with 1 unpaired electron in rev-vdW-DF2, but 3 in r²SCAN+rVV10. On the face they all began from rev-vdW-DF2's spin, so one that favours another may bind it too weakly, by up to several tenths of an eV. Up to 400 °C the film is etched as CoCl2 in only some functionals (375 to 400 °C in r²SCAN+rVV10; 375 to 400 °C in optB88-vdW; 400 °C in RPBE), so that may be their error. Near or below the simulated amounts of O*, DFT's layers rebuild the face or react, so their saturation is unsure, and a real face may go on reacting.", "rev-vdW-DF2": 0.0, "r²SCAN+rVV10": 0.0, "optB88-vdW": 0.0, "RPBE": 0.0}, {"member": "Co(acac)3", "note": "The precursor's carbon has no sink in the model's main runs, so any that stays shuts the face, and limits the growth by assumption. A lack of deposition by the precursor alone, or a window's upper end, is therefore no sign that it's stable. In the other limit, if its carbon can also become graphite with no barrier, which may be too easy, the precursor alone still stops up to 650 °C in rev-vdW-DF2. Other residues, or fragments that don't reach bare C, can still shut the face, so that is no sign of stability either. Up to 400 °C the film is etched as CoCl2 in only some functionals (375 to 400 °C in r²SCAN+rVV10; 375 to 400 °C in optB88-vdW; 400 °C in RPBE), so that may be their error. Near or below the simulated amounts of O*, DFT's layers rebuild the face or react, so their saturation is unsure, and a real face may go on reacting.", "rev-vdW-DF2": 0.0, "r²SCAN+rVV10": 0.0, "optB88-vdW": 0.0, "RPBE": 0.0}, {"member": "Co(iPr-amd)2", "note": "As the precursor lands, a ligand already lets go of much of its hold on the metal, so its binding includes that, and its first barriers aren't those of the whole molecule. Whether a search finds such a form is partly chance, and can make similar precursors' binding differ by over 2 eV. The precursor's carbon has no sink in the model's main runs, so any that stays shuts the face, and limits the growth by assumption. A lack of deposition by the precursor alone, or a window's upper end, is therefore no sign that it's stable. In the other limit, if its carbon can also become graphite with no barrier, which may be too easy, the precursor alone first goes on depositing at 375 °C in rev-vdW-DF2. Only bare C atoms and chains become graphite, so any other fragments can jam the face, and delay that by over 100 K. Each functional takes free Co(iPr-amd)2 at its own lowest spin, with 1 unpaired electron in rev-vdW-DF2, but 3 in r²SCAN+rVV10 and 3 in RPBE. On the face they all began from rev-vdW-DF2's spin, so one that favours another may bind it too weakly, by up to several tenths of an eV. Up to 400 °C the film is etched as CoCl2 in only some functionals (400 °C in r²SCAN+rVV10; 400 °C in RPBE), so that may be their error.", "rev-vdW-DF2": 0.0, "r²SCAN+rVV10": 0.0, "optB88-vdW": 0.0, "RPBE": 0.0}, {"member": "Co(iPr-dad)2", "note": "The precursor's carbon has no sink in the model's main runs, so any that stays shuts the face, and limits the growth by assumption. A lack of deposition by the precursor alone, or a window's upper end, is therefore no sign that it's stable. In the other limit, if its carbon can also become graphite with no barrier, which may be too easy, the precursor alone first goes on depositing at 500 °C in rev-vdW-DF2. Only bare C atoms and chains become graphite, so any other fragments can jam the face, and delay that by over 100 K. Up to 400 °C the film is etched as CoCl2 in only some functionals (400 °C in r²SCAN+rVV10; 375 to 400 °C in optB88-vdW; 400 °C in RPBE), so that may be their error.", "rev-vdW-DF2": 0.0, "r²SCAN+rVV10": 0.0, "optB88-vdW": 0.0, "RPBE": 0.0}, {"member": "Co(tmeda)Cl2", "note": "Any metal from the precursor by itself grows at this compound face's rates, though it would soon cover the face, so such growth may be false. The precursor's carbon has no sink in the model's main runs, so any that stays shuts the face, and limits the growth by assumption. A lack of deposition by the precursor alone, or a window's upper end, is therefore no sign that it's stable. In the other limit, if its carbon can also become graphite with no barrier, which may be too easy, the precursor alone first goes on depositing at 400 °C in rev-vdW-DF2. Only bare C atoms and chains become graphite, so any other fragments can jam the face, and delay that by over 100 K. Up to 400 °C the film is etched as CoCl2 in only some functionals (275 to 400 °C in RPBE), so that may be their error. At 275 °C that gas's vapour pressure is about 1e-2 Pa in rev-vdW-DF2, 1e-6 Pa in r²SCAN+rVV10, 1e-3 Pa in optB88-vdW and 1e8 Pa in RPBE.", "rev-vdW-DF2": 0.0, "r²SCAN+rVV10": 0.0, "optB88-vdW": 0.0, "RPBE": 0.0}, {"member": "Co2(CO)8", "note": "Any metal from the precursor by itself grows at this compound face's rates, though it would soon cover the face, so such growth may be false. The precursor's carbon has no sink in the model's main runs, so any that stays shuts the face, and limits the growth by assumption. A lack of deposition by the precursor alone, or a window's upper end, is therefore no sign that it's stable. In the other limit, if its carbon can also become graphite with no barrier, which may be too easy, the precursor alone first goes on depositing at 225 °C in rev-vdW-DF2. Only bare C atoms and chains become graphite, so any other fragments can jam the face, and delay that by over 100 K.", "rev-vdW-DF2": 0.0, "r²SCAN+rVV10": 0.0, "optB88-vdW": 0.0, "RPBE": 0.0}, {"member": "CoCl2", "note": "For this halide the functionals may err downhill. rev-vdW-DF2's enthalpy of 1/2 [CoCl2]2(g) → Co(s) + Cl2(g) at 25 °C is 0.99 eV, 40% under ωB97M-V's 1.66 (which uses the metal's measured sublimation), and optB88-vdW's is near it. So their growth, above all by the precursor alone, may be false or begin too cold. Any metal from the precursor by itself grows at this compound face's rates, though it would soon cover the face, so such growth may be false. In rev-vdW-DF2 CoCl2's dose is over 10,000 times its vapour pressure at 50 to 225 °C, so it would probably just condense there. The model doesn't let it, so any growth there may be false. At 275 °C in r²SCAN+rVV10 the cycles don't settle, but swing, and their mean is given. Such swings need the model's uniform layer, and may not be real. In rev-vdW-DF2 at 150 to 175 and 225 to 400 °C a dose converts or removes nearly all of the main solid in the one layer within reach, so with a deeper reach it might go on.", "rev-vdW-DF2": 0.0, "r²SCAN+rVV10": 0.0, "optB88-vdW": 0.0, "RPBE": 0.0}, {"member": "CoCp(CO)2", "note": "As the precursor lands, a ligand already lets go of much of its hold on the metal, so its binding includes that, and its first barriers aren't those of the whole molecule. Whether a search finds such a form is partly chance, and can make similar precursors' binding differ by over 2 eV. The precursor's carbon has no sink in the model's main runs, so any that stays shuts the face, and limits the growth by assumption. A lack of deposition by the precursor alone, or a window's upper end, is therefore no sign that it's stable. In the other limit, if its carbon can also become graphite with no barrier, which may be too easy, the precursor alone first goes on depositing at 450 °C in rev-vdW-DF2. Only bare C atoms and chains become graphite, so any other fragments can jam the face, and delay that by over 100 K. At 325 °C in r²SCAN+rVV10; 200 °C in optB88-vdW the cycles don't settle, but swing, and their mean is given. Such swings need the model's uniform layer, and may not be real. Up to 400 °C the film is etched as CoCl2 in only some functionals (400 °C in r²SCAN+rVV10), so that may be their error.", "rev-vdW-DF2": 0.0, "r²SCAN+rVV10": 0.0, "optB88-vdW": 0.0, "RPBE": 0.0}, {"member": "CoH(PF3)4", "note": "Any metal from the precursor by itself grows at this compound face's rates, though it would soon cover the face, so such growth may be false. Up to 400 °C the film is etched as CoCl2 in only some functionals (400 °C in r²SCAN+rVV10; 400 °C in optB88-vdW; 400 °C in RPBE), so that may be their error.", "rev-vdW-DF2": 0.0, "r²SCAN+rVV10": 0.0, "optB88-vdW": 0.0, "RPBE": 0.0}], "agreement": {"margin": 25.0, "all methods but RPBE": {"on_each_member's_sign": {"agree": 0, "disagree": 0, "too_close_to_tell": 13}, "on_each_pair's_order": {"agree": 0, "disagree": 0, "too_close_to_tell": 78}}, "all methods": {"on_each_member's_sign": {"agree": 0, "disagree": 0, "too_close_to_tell": 13}, "on_each_pair's_order": {"agree": 0, "disagree": 0, "too_close_to_tell": 78}}, "r²SCAN+rVV10 against rev-vdW-DF2": {"on_each_member's_sign": {"agree": 0, "disagree": 0, "too_close_to_tell": 13}, "on_each_pair's_order": {"agree": 0, "disagree": 0, "too_close_to_tell": 78}, "mean_difference": 0.0, "mean_absolute_difference_as_percent_of_the_mean_size": null, "mean_absolute_difference_in_changes_between_members_as_percent_of_their_mean_size": null}, "optB88-vdW against rev-vdW-DF2": {"on_each_member's_sign": {"agree": 0, "disagree": 0, "too_close_to_tell": 13}, "on_each_pair's_order": {"agree": 0, "disagree": 0, "too_close_to_tell": 78}, "mean_difference": 0.0, "mean_absolute_difference_as_percent_of_the_mean_size": null, "mean_absolute_difference_in_changes_between_members_as_percent_of_their_mean_size": null}, "RPBE against rev-vdW-DF2": {"on_each_member's_sign": {"agree": 0, "disagree": 0, "too_close_to_tell": 13}, "on_each_pair's_order": {"agree": 0, "disagree": 0, "too_close_to_tell": 78}, "mean_difference": 0.0, "mean_absolute_difference_as_percent_of_the_mean_size": null, "mean_absolute_difference_in_changes_between_members_as_percent_of_their_mean_size": null}}}]}